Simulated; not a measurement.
{"subject": "Diffusion of Ru's own atoms along the coincidence interface of Ru(0001) with Si-terminated 3C-SiC(111)", "series": ["Solutes and the host's own atoms diffusing along the coincidence interface of Ru(0001) with Si-terminated 3C-SiC(111), in which the moving element changes", "Diffusion of the host's own atoms along interfaces of Ru (hcp), in which the liner or cap changes"], "method": "Plane-wave PAW r²SCAN, at a cutoff of 450 eV, with no spin–orbit coupling, zero-point energy, tunnelling or entropy. The periodic cell has 156 sites and one defect, 9.4 Å from its images. Its size is fixed, as are the atoms at its second interface, 14.8 Å away through the Ru and 10.3 Å on the other side. The perfect crystal's cell has 96 sites, and meshes that are about as dense. A learned potential proposed the defect's forms and the hops between them, some of several atoms at once, from 4.5 Å into the Ru, where heights are negative, to 1.0 Å beyond the interface. An optimiser of ours then relaxed on r²SCAN's forces the forms that might be lowest, and the forms and saddles of the lowest routes, aiming at 0.03 eV/Å, on 6 k-points and with a Gaussian smearing of 0.25 eV. Those runs had no spin. Each relaxed hop was traced from end to end, in steps that move no atom by more than about 1 Å, so a short one may have no points but its ends and its top. No frequencies were calculated. Each energy is a single point on 31 k-points, with a search for lower electronic states, extrapolated from a smearing of 0.15 eV. There the program solves a few k-points and interpolates to the rest, and the search's trials take a coarser mesh. The other methods are such single points on r²SCAN's deciding structures, on 31 k-points, scaled to their own volume of Ru: PBEsol (390 eV, lengths × 0.9954) and RPBE (390 eV, lengths × 1.0116). Lengths, charges and moments are r²SCAN's. A route is a chain of hops that carries the defect on without end, at least partly along the named direction, and its migration barrier is its highest point over that defect's lowest form. An activation energy adds the cost of forming that defect, with the host's atoms taken from or given to the perfect crystal.", "known_errors": "In random cases without a gap, a second search, twice as hard and on another potential, changed the easiest direction's value by 0.03 eV on average (2% of the mean value), and by over 0.1 eV in 4 of 32, and the other direction's by 0.02 eV on average (1% of the mean value), and by over 0.1 eV in 3 of 32. In tests, mostly of metals' grain boundaries, a new search in a cell of about twice the area changed the easiest direction's value by 0.15 eV on average (8% of the mean value), and by over 0.1 eV in 7 of 12, and the other direction's by 0.13 eV on average (6% of the mean value), and by over 0.1 eV in 3 of 11. One ordered boundary or interface at 0 K isn't a real one, which is more disordered and has many routes.", "lab_check": "This sort missed its lab check, of activation energies along wires' interfaces. Differences between liners or caps were off by 0.39 eV, or 128% of their measured size. Real liners and caps are often amorphous, and ours are crystals.", "clean_interface": {"method": "r²SCAN", "surface_cells_of_wire_and_partner": [4, 3], "angle_between_their_shortest_lattice_vectors_deg": 30.0, "wire_strain_percent": 0, "partner_principal_strains_percent": [1.4, 1.4], "wire_thickness_A": 14.8, "partner_thickness_A": 10.3, "wire_atoms_in_a_full_layer": 12, "wire_atoms_added_at_the_interface": 0, "wires_outer_layers": [{"atoms": 12, "spacing_from_the_partners_first_layer_A": 2.27}], "pairs_across_the_interface": {"Ru-C": {"shortest_A": 2.71}, "Ru-Si": {"shortest_A": 2.44, "within_3.08_A": {"pairs_per_nm2": 23.7, "mean_A": 2.65}}}, "work_of_separation_J_m2": 4.11, "work_of_parting_one_layer_within_the_wire_J_m2": 5.15, "found_by": "learned potentials' searches over translations and the number of the wire's atoms, with the lowest forms relaxed in r²SCAN. The orientation and termination were chosen, and the interface was kept sharp."}, "in_the_perfect_crystal": [{"defect": "the Ru vacancy", "searched": {"PET-MAD": {"starts": 5, "forms": 1, "paths": 2}, "r²SCAN": {"forms": 1, "paths": 1}}, "forms": [{"form": "A", "emptiest_Ru_site_before_it_was_emptied": {"neighbours_A": {"Ru": [2.64, 2.64, 2.64, 2.64, 2.64, 2.64, 2.7, 2.7, 2.7, 2.7, 2.7, 2.7]}, "next_atom_beyond_those_A": 3.78, "Voronoi_volume_A3": 13.5}, "nearest_atom_to_that_site_now_A": 2.61, "over_the_lowest_form_eV": {"r²SCAN": 0.0}}], "formation_energy_eV": {"r²SCAN": 2.89, "PBEsol": 3.11, "RPBE": 2.72}, "main_hops": [{"hop": 1, "between_forms": ["A", "A"], "atoms_that_move_A": [["Ru", 2.68]], "Ru_at_the_top": {"neighbours_A": {"Ru": [2.39, 2.44, 2.44, 2.55, 2.8, 2.81, 2.81, 2.81]}, "next_atom_beyond_those_A": 3.48, "Voronoi_volume_A3": 16.7, "Bader_charge_e": 0.09}, "top_over_its_two_ends_eV": {"r²SCAN": [2.38, 2.38]}, "top_over_the_lowest_form_eV": {"r²SCAN": 2.38}}], "lowest_route_in_any_direction": {"hops_in_a_repeat": 1, "repeat_A": 2.7, "highest_hop": 1, "migration_barrier_eV": {"r²SCAN": 2.38, "PBEsol": 2.45, "RPBE": 2.19}}}, {"defect": "the Ru interstitial", "searched": {"PET-MAD": {"starts": 44, "forms": 4, "paths": 375}, "r²SCAN": {"forms": 3, "paths": 1, "further_tops_looked_at": 5}}, "forms": [{"form": "A", "Ru_atom_farthest_off_a_site": {"neighbours_A": {"Ru": [2.11, 2.21, 2.33, 2.38, 2.56, 2.64, 2.7, 2.8]}, "next_atom_beyond_those_A": 3.2, "Voronoi_volume_A3": 12.1, "from_the_nearest_Ru_site_A": 1.08, "Bader_charge_e": -0.03}, "host_atoms_well_off_their_sites": 2, "over_the_lowest_form_eV": {"r²SCAN": 0.0}}, {"form": "C", "Ru_atom_farthest_off_a_site": {"neighbours_A": {"Ru": [2.13, 2.13, 2.13]}, "next_atom_beyond_those_A": 2.67, "Voronoi_volume_A3": 11.5, "from_the_nearest_Ru_site_A": 1.56, "Bader_charge_e": 0.01}, "host_atoms_well_off_their_sites": 1, "over_the_lowest_form_eV": {"r²SCAN": 0.62}}], "formation_energy_eV": {"r²SCAN": 8.69, "PBEsol": 9.16, "RPBE": 8.13}, "main_hops": [{"hop": 1, "between_forms": ["A", "A"], "atoms_that_move_A": [["Ru", 0.69]], "Ru_at_the_top": {"neighbours_A": {"Ru": [2.11, 2.21, 2.33, 2.38, 2.56, 2.64, 2.7, 2.8]}, "next_atom_beyond_those_A": 3.2, "Voronoi_volume_A3": 12.1, "Bader_charge_e": -0.03}, "top": "Its higher end, as no barrier was found between the two.", "top_over_its_two_ends_eV": {"r²SCAN": [0.0, 0.0]}, "top_over_the_lowest_form_eV": {"r²SCAN": 0.0}}], "lowest_route_in_any_direction": {"hops_in_a_repeat": 6, "repeat_A": 12.79, "highest_hop": 1, "migration_barrier_eV": {"r²SCAN": 0.0, "PBEsol": 0.0, "RPBE": 0.0}}}], "at_the_interface": [{"defect": "the Ru vacancy", "searched": {"PET-OMAD": {"starts": 20, "forms": 4, "paths": 12}, "r²SCAN": {"forms": 4, "paths": 2}}, "forms": [{"form": "A", "emptiest_Ru_site_before_it_was_emptied": {"height_A": -1.17, "neighbours_A": {"Si": [2.44], "Ru": [2.56, 2.59, 2.61, 2.67, 2.69, 2.69, 2.72, 2.72, 2.75]}, "next_atom_beyond_those_A": 3.34, "Voronoi_volume_A3": 14.2}, "nearest_atom_to_that_site_now_A": 2.43, "over_the_lowest_form_eV": {"r²SCAN": 0.0}}, {"form": "B", "emptiest_Ru_site_before_it_was_emptied": {"height_A": -1.03, "neighbours_A": {"Ru": [2.67, 2.67, 2.67, 2.69, 2.69, 2.69, 2.75, 2.75, 2.75], "C": [2.71], "Si": [2.86, 2.86, 2.86]}, "next_atom_beyond_those_A": 3.83, "Voronoi_volume_A3": 14.3}, "nearest_atom_to_that_site_now_A": 2.64, "over_the_lowest_form_eV": {"r²SCAN": 0.13}}, {"form": "C", "emptiest_Ru_site_before_it_was_emptied": {"height_A": -3.24, "neighbours_A": {"Ru": [2.59, 2.59, 2.59, 2.62, 2.62, 2.62, 2.7, 2.7, 2.7, 2.71, 2.71, 2.71]}, "next_atom_beyond_those_A": 3.76, "Voronoi_volume_A3": 13.2}, "nearest_atom_to_that_site_now_A": 2.47, "over_the_lowest_form_eV": {"r²SCAN": 0.39}}, {"form": "D", "emptiest_Ru_site_before_it_was_emptied": {"height_A": -3.22, "neighbours_A": {"Ru": [2.56, 2.61, 2.62, 2.63, 2.63, 2.69, 2.69, 2.69, 2.7, 2.71, 2.72, 2.72]}, "next_atom_beyond_those_A": 3.71, "Voronoi_volume_A3": 13.4}, "nearest_atom_to_that_site_now_A": 2.35, "over_the_lowest_form_eV": {"r²SCAN": 0.62}}], "formation_energy_eV": {"r²SCAN": 1.96, "PBEsol": 2.09, "RPBE": 1.86}, "main_hops": [{"hop": 1, "between_forms": ["A", "A"], "atoms_that_move_A": [["Ru", 2.75]], "Ru_at_the_top": {"height_A": -0.76, "neighbours_A": {"Si": [2.34, 2.66], "Ru": [2.46, 2.56, 2.58], "C": [2.55]}, "next_atom_beyond_those_A": 2.97, "Voronoi_volume_A3": 17.1, "Bader_charge_e": -0.25}, "top_over_its_two_ends_eV": {"r²SCAN": [1.6, 1.6]}, "top_over_the_lowest_form_eV": {"r²SCAN": 1.6}}, {"hop": 2, "between_forms": ["A", "A"], "atoms_that_move_A": [["Ru", 2.7]], "Ru_at_the_top": {"height_A": -0.69, "neighbours_A": {"Si": [2.31, 2.66, 2.85], "C": [2.43], "Ru": [2.46, 2.58, 2.63]}, "next_atom_beyond_those_A": 3.1, "Voronoi_volume_A3": 16.9, "Bader_charge_e": -0.25}, "top_over_its_two_ends_eV": {"r²SCAN": [1.63, 1.63]}, "top_over_the_lowest_form_eV": {"r²SCAN": 1.63}}], "lowest_route_along_[2-1-10]": {"hops_in_a_repeat": 2, "repeat_A": {"[2-1-10]": 2.7, "[01-10]": 4.68}, "highest_hop": 2, "migration_barrier_eV": {"r²SCAN": 1.63, "PBEsol": 1.62, "RPBE": 1.52}}, "lowest_route_along_[01-10]": {"hops_in_a_repeat": 2, "repeat_A": {"[2-1-10]": 2.7, "[01-10]": 4.68}, "highest_hop": 2, "migration_barrier_eV": {"r²SCAN": 1.63, "PBEsol": 1.62, "RPBE": 1.52}}}, {"defect": "the Ru interstitial", "searched": {"PET-OMAD": {"starts": 86, "forms": 10, "paths": 172}, "r²SCAN": {"forms": 7, "paths": 6, "further_tops_looked_at": 1}}, "forms": [{"form": "A", "Ru_atom_farthest_off_a_site": {"height_A": 0.66, "neighbours_A": {"C": [2.2, 2.21, 2.25], "Si": [2.23, 2.27, 2.27], "Ru": [2.36, 2.58]}, "next_atom_beyond_those_A": 2.93, "Voronoi_volume_A3": 10.8, "from_the_nearest_Ru_site_A": 2.13, "Bader_charge_e": -0.44}, "host_atoms_well_off_their_sites": 3, "over_the_lowest_form_eV": {"r²SCAN": 0.0}}, {"form": "B", "Ru_atom_farthest_off_a_site": {"height_A": 0.98, "neighbours_A": {"C": [1.83, 2.18, 2.33], "Si": [2.25, 2.32, 2.49], "Ru": [2.5]}, "next_atom_beyond_those_A": 2.84, "Voronoi_volume_A3": 11.0, "from_the_nearest_Ru_site_A": 2.36, "Bader_charge_e": -0.08}, "host_atoms_well_off_their_sites": 3, "over_the_lowest_form_eV": {"r²SCAN": 0.02}}, {"form": "C", "Ru_atom_farthest_off_a_site": {"height_A": 0.96, "neighbours_A": {"C": [1.84, 2.17, 2.33], "Si": [2.24, 2.31, 2.47], "Ru": [2.5]}, "next_atom_beyond_those_A": 2.84, "Voronoi_volume_A3": 10.9, "from_the_nearest_Ru_site_A": 2.35, "Bader_charge_e": -0.12}, "host_atoms_well_off_their_sites": 2, "over_the_lowest_form_eV": {"r²SCAN": 0.1}}, {"form": "D", "Ru_atom_farthest_off_a_site": {"height_A": -0.03, "neighbours_A": {"C": [2.01], "Ru": [2.3, 2.3, 2.3], "Si": [2.34, 2.34, 2.34]}, "next_atom_beyond_those_A": 3.22, "Voronoi_volume_A3": 11.8, "from_the_nearest_Ru_site_A": 1.93, "Bader_charge_e": -0.55}, "host_atoms_well_off_their_sites": 1, "over_the_lowest_form_eV": {"r²SCAN": 0.69}}, {"form": "E", "Ru_atom_farthest_off_a_site": {"height_A": 0.47, "neighbours_A": {"C": [1.76]}, "next_atom_beyond_those_A": 2.32, "Voronoi_volume_A3": 11.8, "from_the_nearest_Ru_site_A": 2.09, "Bader_charge_e": -0.43}, "host_atoms_well_off_their_sites": 1, "over_the_lowest_form_eV": {"r²SCAN": 0.74}}, {"form": "F", "Ru_atom_farthest_off_a_site": {"height_A": 0.42, "neighbours_A": {"C": [1.84], "Ru": [2.19], "Si": [2.23, 2.25]}, "next_atom_beyond_those_A": 2.59, "Voronoi_volume_A3": 11.8, "from_the_nearest_Ru_site_A": 1.67, "Bader_charge_e": -0.51}, "host_atoms_well_off_their_sites": 1, "over_the_lowest_form_eV": {"r²SCAN": 1.07}}, {"form": "G", "Ru_atom_farthest_off_a_site": {"height_A": 0.01, "neighbours_A": {"Ru": [2.16, 2.31, 2.53], "C": [2.16], "Si": [2.19, 2.33]}, "next_atom_beyond_those_A": 2.75, "Voronoi_volume_A3": 11.9, "from_the_nearest_Ru_site_A": 1.52, "Bader_charge_e": -0.46}, "host_atoms_well_off_their_sites": 1, "over_the_lowest_form_eV": {"r²SCAN": 1.31}}], "formation_energy_eV": {"r²SCAN": 3.3, "PBEsol": 3.22, "RPBE": 2.93}, "main_hops": [{"hop": 1, "between_forms": ["A", "B"], "atoms_that_move_A": [["Si", 0.85]], "Si_at_the_top": {"height_A": 1.01, "neighbours_A": {"C": [1.81, 1.97, 2.2], "Ru": [2.24]}, "next_atom_beyond_those_A": 2.57, "Voronoi_volume_A3": 11.4, "Bader_charge_e": 2.01}, "top_over_its_two_ends_eV": {"r²SCAN": [0.46, 0.43]}, "top_over_the_lowest_form_eV": {"r²SCAN": 0.46}}, {"hop": 2, "between_forms": ["E", "B"], "atoms_that_move_A": [["Ru", 1.58]], "Ru_at_the_top": {"height_A": 0.73, "neighbours_A": {"C": [1.78]}, "next_atom_beyond_those_A": 2.25, "Voronoi_volume_A3": 11.9, "Bader_charge_e": -0.2}, "top_over_its_two_ends_eV": {"r²SCAN": [0.36, 1.07]}, "top_over_the_lowest_form_eV": {"r²SCAN": 1.1}}, {"hop": 3, "between_forms": ["A", "E"], "atoms_that_move_A": [["Ru", 1.62]], "Ru_at_the_top": {"height_A": 0.73, "neighbours_A": {"C": [1.78]}, "next_atom_beyond_those_A": 2.25, "Voronoi_volume_A3": 11.9, "Bader_charge_e": -0.2}, "top_over_its_two_ends_eV": {"r²SCAN": [1.1, 0.36]}, "top_over_the_lowest_form_eV": {"r²SCAN": 1.1}}, {"hop": 4, "between_forms": ["C", "A"], "atoms_that_move_A": [["Ru", 2.92], ["Si", 1.04], ["Si", 0.83]], "Ru_at_the_top": {"height_A": 0.35, "neighbours_A": {"C": [1.82]}, "next_atom_beyond_those_A": 2.24, "Voronoi_volume_A3": 11.6, "Bader_charge_e": -0.42}, "top_over_its_two_ends_eV": {"r²SCAN": [1.03, 1.13]}, "top_over_the_lowest_form_eV": {"r²SCAN": 1.13}}], "lowest_route_along_[2-1-10]": {"hops_in_a_repeat": 5, "repeat_A": {"[2-1-10]": 5.41, "[01-10]": 0.0}, "highest_hop": 4, "migration_barrier_eV": {"r²SCAN": 1.13, "PBEsol": 1.29, "RPBE": 1.03}}, "lowest_route_along_[01-10]": {"hops_in_a_repeat": 5, "repeat_A": {"[2-1-10]": 2.7, "[01-10]": 4.68}, "highest_hop": 4, "migration_barrier_eV": {"r²SCAN": 1.13, "PBEsol": 1.29, "RPBE": 1.03}}}], "result": {"in the perfect crystal": {"carried_in_r²SCAN_by": "the Ru vacancy", "activation_energy_eV": {"r²SCAN": 5.27, "PBEsol": 5.57, "RPBE": 4.91}}, "along [2-1-10]": {"carried_in_r²SCAN_by": "the Ru vacancy", "activation_energy_eV": {"r²SCAN": 3.58, "PBEsol": 3.71, "RPBE": 3.38}}, "along [01-10]": {"carried_in_r²SCAN_by": "the Ru vacancy", "activation_energy_eV": {"r²SCAN": 3.58, "PBEsol": 3.71, "RPBE": 3.38}}, "easiest_direction_less_the_perfect_crystal_eV": {"r²SCAN": -1.69, "PBEsol": -1.85, "RPBE": -1.52}, "agreement": "The methods agree on the sign. In r²SCAN, PBEsol and RPBE the activation energy is lower along the interface. They span 0.33 eV, or 18% of the largest.", "log10_rates": {"about": "The common logarithm of (kT/h) exp(−E/kT), per second, with that activation energy as E. The prefactor is assumed, and entropies and correlation are left out, so it may be off by a few powers of ten.", "at_100_C": {"easiest direction": {"r²SCAN": -35.5, "PBEsol": -37.2, "RPBE": -32.8, "spread": 4.4}, "perfect crystal": {"r²SCAN": -58.3, "PBEsol": -62.3, "RPBE": -53.4, "spread": 8.9}}, "at_400_C": {"easiest direction": {"r²SCAN": -13.7, "PBEsol": -14.6, "RPBE": -12.2, "spread": 2.4}, "perfect crystal": {"r²SCAN": -26.3, "PBEsol": -28.6, "RPBE": -23.6, "spread": 5.0}}}}, "structures": {"of": "the Ru vacancy, at the interface, relaxed in r²SCAN", "cell_A": [[8.1126, 4.6838, 0.0], [-8.1126, 4.6838, 0.0], [0.0, 0.0, 25.0647]], "interface_at_z_A": 12.53, "symbols": "Si Si Si C C C Si Si Si C C C Si Si Si C C C Ru Ru Ru Ru Ru Ru Ru Ru Ru Ru Ru Ru Si Si Si C C C Si Si Si C C C Si Si Si C C C Si Si Si C C C Si Si Si C C C Si Si Si C C C Si Si Si C C C Si Si Si C C C Si Si Si C C C Ru Ru Ru Ru Ru Ru Ru Ru Ru Ru Ru Ru Ru Ru Ru Ru Ru Ru Ru Ru Ru Ru Ru Ru Ru Ru Ru Ru Ru Ru Ru Ru Ru Ru Ru Ru Ru Ru Ru Ru Ru Ru Ru Ru Ru Ru Ru Ru Ru Ru Ru Ru Ru Ru Ru Ru Ru Ru Ru Ru Ru Ru Ru Ru Ru Ru Ru Ru Ru Ru Ru", "lowest_form_A": [[2.74, 1.61, 21.24], [0.05, 0.05, 21.24], [0.04, 3.16, 21.24], [-1.76, 3.17, 21.89], [0.94, 1.61, 21.71], [3.65, 0.05, 21.92], [0.03, 6.3, 21.24], [-2.66, 4.74, 21.24], [-2.66, 7.84, 21.24], [-4.46, 7.85, 21.89], [-1.76, 6.29, 21.71], [0.94, 4.73, 21.92], [5.44, 6.3, 21.24], [2.75, 4.74, 21.24], [2.75, 7.84, 21.24], [0.94, 7.85, 21.89], [3.65, 6.29, 21.71], [6.35, 4.73, 21.92], [-0.41, 3.94, 23.75], [0.94, 1.61, 23.8], [3.64, 1.61, 23.75], [2.3, 3.95, 23.75], [-3.11, 8.63, 23.75], [-1.76, 6.29, 23.8], [0.94, 6.29, 23.75], [-0.4, 8.64, 23.75], [2.3, 8.63, 23.75], [3.65, 6.29, 23.8], [6.34, 6.29, 23.75], [5.0, 8.64, 23.75], [2.83, 1.58, 13.67], [-2.69, 4.68, 13.64], [0.07, 3.12, 13.61], [-1.72, 3.15, 14.28], [0.98, 1.55, 14.21], [3.67, 0.02, 14.37], [3.66, 0.03, 16.23], [-1.74, 3.15, 16.18], [0.96, 1.58, 16.17], [-0.84, 1.6, 16.81], [1.85, 0.04, 16.82], [1.84, 3.14, 16.81], [1.84, 3.15, 18.71], [-0.84, 1.6, 18.71], [1.84, 0.04, 18.72], [0.03, 0.02, 19.33], [0.04, 3.18, 19.33], [2.77, 1.6, 19.33], [0.1, 6.27, 13.64], [-5.39, 9.35, 13.64], [-2.68, 7.89, 13.66], [-4.46, 7.84, 14.36], [-1.76, 6.28, 14.19], [0.93, 4.68, 14.3], [0.94, 4.7, 16.19], [-4.46, 7.84, 16.22], [-1.76, 6.28, 16.16], [-3.54, 6.28, 16.82], [-0.86, 4.72, 16.8], [-0.86, 7.82, 16.82], [-0.86, 7.83, 18.72], [-3.55, 6.28, 18.71], [-0.86, 4.73, 18.7], [-2.67, 4.71, 19.33], [-2.67, 7.86, 19.33], [0.06, 6.28, 19.33], [5.51, 6.25, 13.65], [0.02, 9.33, 13.67], [2.73, 7.89, 13.66], [0.95, 7.82, 14.36], [3.65, 6.27, 14.2], [6.36, 4.71, 14.37], [6.36, 4.71, 16.23], [0.95, 7.83, 16.22], [3.66, 6.28, 16.16], [1.86, 6.26, 16.8], [4.55, 4.73, 16.82], [4.56, 7.82, 16.8], [4.56, 7.83, 18.71], [1.86, 6.28, 18.71], [4.55, 4.73, 18.72], [2.74, 4.7, 19.33], [2.74, 7.86, 19.32], [5.47, 6.28, 19.33], [0.94, 0.04, 0.77], [-0.42, 2.4, 0.77], [2.3, 2.4, 0.77], [3.64, 0.05, 0.78], [-0.41, 3.96, 2.92], [0.94, 1.62, 2.92], [3.64, 1.62, 2.9], [2.29, 3.96, 2.9], [-0.42, 2.41, 5.04], [0.93, 0.06, 5.05], [3.64, 0.06, 5.07], [2.29, 2.41, 5.06], [0.92, 1.64, 7.21], [-0.43, 3.97, 7.21], [2.28, 3.97, 7.19], [3.64, 1.64, 7.2], [-0.4, 2.46, 9.34], [0.92, 0.1, 9.31], [3.62, 0.09, 9.29], [2.24, 2.42, 9.33], [0.91, 1.7, 11.66], [2.28, 4.03, 11.36], [3.59, 1.64, 11.36], [-1.76, 4.72, 0.77], [-3.13, 7.08, 0.77], [-0.4, 7.08, 0.77], [0.94, 4.74, 0.77], [-3.12, 8.64, 2.9], [-1.76, 6.3, 2.92], [0.94, 6.3, 2.9], [-0.41, 8.64, 2.9], [-3.12, 7.09, 5.05], [-1.77, 4.74, 5.05], [0.93, 4.75, 5.06], [-0.42, 7.09, 5.06], [-1.78, 6.3, 7.2], [-3.13, 8.66, 7.2], [-0.42, 8.65, 7.2], [0.94, 6.32, 7.19], [-3.11, 7.1, 9.32], [-1.74, 4.75, 9.35], [0.9, 4.75, 9.31], [-0.43, 7.08, 9.33], [-1.78, 6.33, 11.51], [-3.11, 8.64, 11.36], [-0.41, 8.71, 11.36], [0.9, 6.32, 11.35], [3.65, 4.72, 0.77], [2.28, 7.08, 0.77], [5.0, 7.08, 0.77], [6.35, 4.74, 0.78], [2.29, 8.64, 2.9], [3.64, 6.3, 2.92], [6.35, 6.3, 2.9], [5.0, 8.65, 2.9], [2.28, 7.09, 5.05], [3.64, 4.74, 5.05], [6.34, 4.75, 5.07], [4.99, 7.09, 5.07], [3.64, 6.32, 7.21], [2.27, 8.66, 7.2], [5.0, 8.66, 7.2], [6.36, 6.33, 7.2], [2.3, 7.1, 9.31], [3.62, 4.77, 9.31], [6.34, 4.76, 9.3], [4.99, 7.1, 9.32], [3.65, 6.33, 11.54], [2.3, 8.62, 11.36], [4.97, 8.71, 11.34], [6.32, 6.29, 11.36]], "top_of_the_easiest_route_A": [[2.74, 1.61, 21.24], [0.05, 0.05, 21.24], [0.04, 3.16, 21.24], [-1.76, 3.17, 21.89], [0.94, 1.61, 21.71], [3.65, 0.05, 21.92], [0.03, 6.3, 21.24], [-2.66, 4.74, 21.24], [-2.66, 7.84, 21.24], [-4.46, 7.85, 21.89], [-1.76, 6.29, 21.71], [0.94, 4.73, 21.92], [5.44, 6.3, 21.24], [2.75, 4.74, 21.24], [2.75, 7.84, 21.24], [0.94, 7.85, 21.89], [3.65, 6.29, 21.71], [6.35, 4.73, 21.92], [-0.41, 3.94, 23.75], [0.94, 1.61, 23.8], [3.64, 1.61, 23.75], [2.3, 3.95, 23.75], [-3.11, 8.63, 23.75], [-1.76, 6.29, 23.8], [0.94, 6.29, 23.75], [-0.4, 8.64, 23.75], [2.3, 8.63, 23.75], [3.65, 6.29, 23.8], [6.34, 6.29, 23.75], [5.0, 8.64, 23.75], [2.73, 1.53, 13.65], [-2.76, 4.64, 13.66], [-0.09, 3.01, 13.71], [-1.84, 3.11, 14.35], [0.89, 1.51, 14.28], [3.6, 0.0, 14.38], [3.61, 0.01, 16.23], [-1.81, 3.12, 16.22], [0.91, 1.54, 16.19], [-0.88, 1.57, 16.83], [1.8, 0.0, 16.84], [1.8, 3.12, 16.79], [1.82, 3.14, 18.7], [-0.87, 1.58, 18.72], [1.82, 0.02, 18.72], [0.01, 0.01, 19.33], [0.02, 3.17, 19.32], [2.75, 1.59, 19.32], [0.03, 6.25, 13.62], [-5.43, 9.33, 13.54], [-2.73, 7.86, 13.63], [-4.53, 7.82, 14.28], [-1.82, 6.25, 14.19], [0.88, 4.65, 14.22], [0.9, 4.66, 16.15], [-4.51, 7.82, 16.17], [-1.8, 6.26, 16.15], [-3.59, 6.27, 16.8], [-0.9, 4.7, 16.78], [-0.9, 7.8, 16.82], [-0.88, 7.82, 18.71], [-3.58, 6.28, 18.7], [-0.88, 4.72, 18.7], [-2.69, 4.7, 19.32], [-2.69, 7.85, 19.32], [0.04, 6.27, 19.32], [5.46, 6.21, 13.64], [-0.04, 9.31, 13.67], [2.67, 7.87, 13.65], [0.9, 7.79, 14.35], [3.59, 6.25, 14.16], [6.3, 4.67, 14.38], [6.31, 4.69, 16.23], [0.9, 7.8, 16.21], [3.61, 6.25, 16.14], [1.82, 6.23, 16.77], [4.5, 4.7, 16.8], [4.5, 7.8, 16.81], [4.52, 7.82, 18.71], [1.83, 6.26, 18.7], [4.52, 4.71, 18.71], [2.72, 4.69, 19.33], [2.72, 7.84, 19.32], [5.45, 6.27, 19.33], [0.96, 0.05, 0.78], [-0.41, 2.41, 0.77], [2.31, 2.41, 0.77], [3.66, 0.06, 0.78], [-0.38, 3.98, 2.92], [0.97, 1.64, 2.92], [3.67, 1.64, 2.91], [2.32, 3.98, 2.92], [-0.37, 2.44, 5.07], [0.98, 0.09, 5.06], [3.69, 0.09, 5.07], [2.34, 2.44, 5.07], [0.99, 1.68, 7.22], [-0.35, 4.02, 7.22], [2.34, 4.01, 7.21], [3.69, 1.68, 7.22], [-0.3, 2.53, 9.39], [1.01, 0.12, 9.31], [3.71, 0.12, 9.28], [2.34, 2.5, 9.39], [1.07, 1.6, 11.5], [0.7, 4.13, 11.84], [3.7, 1.63, 11.37], [-1.75, 4.73, 0.77], [-3.11, 7.09, 0.78], [-0.39, 7.09, 0.78], [0.95, 4.74, 0.77], [-3.09, 8.66, 2.9], [-1.74, 6.32, 2.92], [0.97, 6.32, 2.9], [-0.39, 8.66, 2.91], [-3.08, 7.12, 5.07], [-1.73, 4.77, 5.05], [0.98, 4.78, 5.07], [-0.38, 7.12, 5.06], [-1.72, 6.34, 7.21], [-3.07, 8.7, 7.21], [-0.36, 8.69, 7.21], [1.0, 6.36, 7.17], [-3.04, 7.15, 9.33], [-1.68, 4.78, 9.35], [1.01, 4.8, 9.32], [-0.37, 7.11, 9.31], [-1.68, 6.3, 11.56], [-2.99, 8.68, 11.36], [-0.33, 8.75, 11.34], [0.99, 6.52, 11.33], [3.66, 4.73, 0.77], [2.3, 7.09, 0.78], [5.02, 7.09, 0.78], [6.36, 4.74, 0.78], [2.32, 8.66, 2.91], [3.67, 6.32, 2.92], [6.38, 6.32, 2.91], [5.02, 8.66, 2.9], [2.34, 7.12, 5.06], [3.68, 4.77, 5.05], [6.39, 4.78, 5.07], [5.04, 7.12, 5.07], [3.7, 6.34, 7.2], [2.35, 8.7, 7.2], [5.06, 8.68, 7.21], [6.42, 6.37, 7.22], [2.39, 7.13, 9.3], [3.68, 4.78, 9.34], [6.42, 4.81, 9.29], [5.05, 7.12, 9.33], [3.68, 6.29, 11.61], [2.4, 8.66, 11.36], [5.02, 8.72, 11.35], [6.41, 6.34, 11.4]]}, "run_times": ["search for forms and paths on the learned potential PET-OMAD, 2 runs (155 to 157 atoms): 352 to 871 s each on 16 vCPUs (AMD EPYC, Intel Xeon).", "r²SCAN relaxations of forms, paths and saddles in the DFT code, 24 runs (95 to 157 atoms): 87 to 5,578 s each on 8 vCPUs (AMD EPYC).", "search for forms and paths on the learned potential PET-OMAD, 6 runs (155 to 157 atoms): 2 to 384 s each on 8 vCPUs (AMD EPYC, Intel Xeon).", "r²SCAN single point, with a search for lower electronic states, in the DFT code, 9 runs (155 to 157 atoms): 39 to 60 s each on one H200.", "r²SCAN single point, with a search for lower electronic states, in the DFT code, 9 runs (155 to 157 atoms): 44 to 57 s each on one H100.", "PBEsol stresses of the perfect crystal, for its lattice, in the DFT code (2 atoms): 13 s on 16 vCPUs (AMD EPYC).", "PBEsol single point, with a search for lower electronic states, in the DFT code, 5 runs (155 to 157 atoms): 21 to 25 s each on one H200.", "RPBE stresses of the perfect crystal, for its lattice, in the DFT code (2 atoms): 13 s on 16 vCPUs (AMD EPYC).", "RPBE single point, with a search for lower electronic states, in the DFT code, 3 runs (155 to 157 atoms): 23 to 24 s each on one H100.", "RPBE single point, with a search for lower electronic states, in the DFT code, 4 runs (155 to 157 atoms): 22 to 25 s each on one H200.", "PBEsol single point, with a search for lower electronic states, in the DFT code, 2 runs (157 atoms): 25 to 27 s each on one H100.", "PBEsol single point, with a search for lower electronic states, in the DFT code (156 atoms): 254 s on 16 vCPUs (AMD EPYC).", "RPBE single point, with a search for lower electronic states, in the DFT code (156 atoms): 266 s on 16 vCPUs (AMD EPYC).", "search for forms and paths on the learned potential PET-MAD, 7 runs (95 to 97 atoms): 3 to 2,826 s each on 8 vCPUs (AMD EPYC, Intel Xeon).", "r²SCAN single point, with a search for lower electronic states, in the DFT code, 6 runs (95 to 97 atoms): 548 to 732 s each on 8 vCPUs (AMD EPYC).", "PBEsol single point, with a search for lower electronic states, in the DFT code, 4 runs (95 to 97 atoms): 264 to 332 s each on 8 vCPUs (AMD EPYC).", "RPBE single point, with a search for lower electronic states, in the DFT code, 4 runs (95 to 97 atoms): 291 to 371 s each on 8 vCPUs (AMD EPYC)."]}